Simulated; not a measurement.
{"series": "Selective deposition: each precursor on a layer of OctPO₃H₂ [octylphosphonic acid] on bare Cu(111)", "what_changes": "the precursor", "about": "These values are gathered from the members' own records, and the series may have further members that aren't given here. A pair of members is compared in the methods that have both. The methods disagree on it if two put it in opposite orders, each by more than any stated margin, and it's otherwise too close to tell if one is within that margin. Signs are counted likewise. A percentage is null where the mean size is within the margin. Agreement between methods doesn't show that they're right.", "quantities": [{"quantity": "the whole precursor's adsorption energy on the full layer, in eV", "methods_and_checks": ["Plane-wave PAW DFT on slabs in the DFT code. Learned potentials proposed the structures, r²SCAN+rVV10 converged them, and any other method is a single point on those. Energies have no zero-point terms. Each member has the fastest of its searched reactions, by transition-state theory at 250 °C and 10 Pa, so the sort can change along the series. A product can fall back until its by-product leaves, or until a further step uses it up, which is assumed to take a second. An H atom that splits off an arriving molecule on a metal is assumed not to return. The layer is one packing in a small periodic cell, on an ideal slab, and a missing molecule repeats in every cell. A real layer has a range of gaps, and boundaries and dirt, and can spread aside to make room. A co-reactant can also change it, as by hydrolysing a silane's remaining ligands. So these numbers don't say whether a real film grows. No barrier in a layer has been checked against a measurement. Forty cases on layers were searched again, from another seed and with twice the effort. In r²SCAN+rVV10, 76 bound states moved by 0.06 eV on average (5% of the binding), and three were lower by 0.2 to 0.9 eV. 126 reactions' tops moved by 0.15 eV (13% of their mean distance from the gas's level): 12 were lower by 0.2 to 1.3 eV, and 14 higher by 0.2 to 1.0. So the fastest rate at 250 °C moved over a hundredfold on 17 of 75 faces. Both searches share their potentials and their rules for sites, and can miss the same path. These are calculated steps on ideal slabs, and no forecast of whether or where a film grows, even where the methods agree. A rule that we built on such steps called 22 of 50 published cases of selective deposition rightly (44%), where always saying “no selectivity” gets 25."], "members": [{"member": "HfCl₄ [hafnium tetrachloride]", "r²SCAN+rVV10": -0.34, "rev-vdW-DF2": -0.28, "optB88-vdW": -0.44}, {"member": "RuO₄ [ruthenium tetroxide]", "r²SCAN+rVV10": -0.5, "rev-vdW-DF2": -0.32, "optB88-vdW": -0.44}]}, {"quantity": "the energy of the fastest reaction's top on the full layer, from the reactants, in eV"}, {"quantity": "the whole precursor's adsorption energy on the layer with one molecule missing, in eV", "methods_and_checks": ["Plane-wave PAW DFT on slabs in the DFT code. Learned potentials proposed the structures, r²SCAN+rVV10 converged them, and any other method is a single point on those. Energies have no zero-point terms. Each member has the fastest of its searched reactions, by transition-state theory at 250 °C and 10 Pa, so the sort can change along the series. A product can fall back until its by-product leaves, or until a further step uses it up, which is assumed to take a second. An H atom that splits off an arriving molecule on a metal is assumed not to return. The layer is one packing in a small periodic cell, on an ideal slab, and a missing molecule repeats in every cell. A real layer has a range of gaps, and boundaries and dirt, and can spread aside to make room. A co-reactant can also change it, as by hydrolysing a silane's remaining ligands. So these numbers don't say whether a real film grows. No barrier in a layer has been checked against a measurement. Forty cases on layers were searched again, from another seed and with twice the effort. In r²SCAN+rVV10, 76 bound states moved by 0.06 eV on average (5% of the binding), and three were lower by 0.2 to 0.9 eV. 126 reactions' tops moved by 0.15 eV (13% of their mean distance from the gas's level): 12 were lower by 0.2 to 1.3 eV, and 14 higher by 0.2 to 1.0. So the fastest rate at 250 °C moved over a hundredfold on 17 of 75 faces. Both searches share their potentials and their rules for sites, and can miss the same path. These are calculated steps on ideal slabs, and no forecast of whether or where a film grows, even where the methods agree. A rule that we built on such steps called 22 of 50 published cases of selective deposition rightly (44%), where always saying “no selectivity” gets 25."], "members": [{"member": "HfCl₄ [hafnium tetrachloride]", "r²SCAN+rVV10": -0.35, "rev-vdW-DF2": -0.3, "optB88-vdW": -0.46}, {"member": "RuO₄ [ruthenium tetroxide]", "note": "It binds more strongly beyond a barrier to its entry.", "r²SCAN+rVV10": -0.61, "rev-vdW-DF2": -0.45, "optB88-vdW": -0.57}]}, {"quantity": "the energy of the fastest reaction's top on the layer with one molecule missing, from the reactants, in eV"}]}